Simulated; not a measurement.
{"formula": "Mn6AlSi", "space_group": "P4/mmm", "property": "magnetocrystalline anisotropy and orbital moments", "method": {"name": "r²SCAN with spin–orbit coupling, in the projected form, by second variation, summed by tetrahedra", "program": "dft", "known_error": "On 20 ferromagnetic metals in our tests, given their measured structures and orders, it had the measured easy direction for 16 and the anisotropy constant within a factor of two for 10, but another order can reverse its sign. r²SCAN has no unique form for spins that can tilt. On 60 random magnets with small cells, in the DFT code but with smearing, older PAW data and coarser k-meshes, the spin–orbit part in its multicollinear form, which we trust less, differed from the projected form's by a median of 21%, and had the other sign for 6. In the projected form, second variation came within 10% of self-consistent runs for 56 of the 58 of those that had both."}, "notes": ["These values belong to the calculated collinear order, which may well not be the real one, and another order would have others.", "The anisotropy is for 0 K, and includes the dipolar energy. We haven't tested the orbital moments against measurements.", "The remaining notes are on the crystal's structure and ground state.", "r²SCAN can give a metal moments that are too large, or that the real one lacks, and can choose the wrong order.", "r²SCAN's large moments on Mn made several metals' volumes over 5% too large in our tests."], "caution": "The crystal's structure or ground state is in some doubt; see the notes after the results.", "structure": {"cell": {"a": 3.698, "c": 7.65}, "sites": [["Mn", "1a", 0, 0, 0], ["Mn", "1b", 0, 0, 0.5], ["Mn", "4i", 0, 0.5, 0.2557], ["Al", "1c", 0.5, 0.5, 0], ["Si", "1d", 0.5, 0.5, 0.5]], "relaxed_in": "r²SCAN", "starting_structure": "a guess, made by putting other elements into another crystal's structure, and relaxing or resizing it with learned potentials"}, "values": {"anisotropy_constant_MJ_per_m3": 0.16, "anisotropy_energy_meV_per_magnetic_atom": 0.017, "easy_axis": "a", "hard_axis": "c", "direction_is_clear_of_the_k_point_error": true, "orbital_moments_μB": {"spins along a": {"Mn1": 0.015, "Mn2": 0.008, "Mn3": 0.012, "Si": -0.002}, "spins along b": {"Mn1": 0.009, "Mn2": 0.015, "Mn3": 0.011, "Si": 0.001}}}, "ground_state": {"method": "r²SCAN", "program": "dft", "energy_above_hull_meV_per_atom": 48, "magnetic_order": "ferrimagnetic", "kind_of_order_is_decided_in_this_method": false}, "notes_on_the_results": {"notes": ["In the calculated order, spins are opposed in all of the Mn3–Mn3 pairs at 2.61 Å and in half of the Mn2–Mn3 pairs at 2.63 Å. An element's sites are numbered as they come in the structure. The real crystal's pattern can be another.", "Spin–orbit coupling is added to the collinear state by second variation. In r²SCAN the spin moments within atomic spheres are Mn1 −2.64; Mn2 2.63; Mn3 3.36 and −3.30; Al 0.06; Si −0.04 μB.", "The easiest direction is a. Spins along b cost 0.0170 meV per magnetic atom more, and along c, the hardest, 0.0757. The barrier between the first two is K = 0.156 MJ/m³, to within about 0.008 from the k-points and how they are summed. The order has less symmetry than the crystal, and these directions are for one of its domains.", "In meV per magnetic atom, the energy along b less that along a is made of +0.0132 from spin–orbit coupling in second variation with smearing, −0.0003 from removing the smearing and +0.0041 from the dipolar fields between the atoms (without a sample's shape). Half the change in each element's spin–orbit energy is Mn +0.0134, Al +0.0003, Si −0.0006. That splits what two elements cause together equally between them, and would add up to the first part if second order were exact.", "Orbital moments are means over a site's atoms, projected on orthogonalised (Löwdin) atomic orbitals, in second variation, and positive where parallel to the atom's spin.", "The dipolar part is summed over the spin density of the run without spin–orbit coupling. It leaves out each atom's field on itself, taking an atom to be all the points that lie nearest to it.", "In its projected form, r²SCAN sees the spin density only along the direction that is being tested, so a tilt of the spins away from that direction has no exchange field.", "The finest k-mesh has 3,920 points. The directions' energies are summed on it by tetrahedra, which have no smearing but converge more slowly with the k-mesh. The density, the spin and orbital moments and the elements' shares have a Gaussian smearing of 0.1 eV. The PAW data and the cutoff, of 528 eV, are the defaults of the DFT code.", "The remaining notes are on the crystal's structure and ground state.", "The magnetic order is undecided, since the lowest states are too close to rank with confidence.", "In its magnetic order, a distortion shifts atoms by up to 0.02 Å, which is averaged out in the structure that is given."]}, "run_times": {"this_property": ["r²SCAN single point (8 atoms, 490 k-points, spin-polarised): 72 s on 4 vCPUs (Intel Xeon).", "NumPy and SciPy, dipolar sum over the spin density: 8 s on 4 vCPUs (Intel Xeon).", "r²SCAN single point with force-theorem magnetic anisotropy, continued from the converged state (8 atoms, 490 k-points, 3,920-point k-mesh for the non-self-consistent bands, spin-polarised): 11 min on 4 vCPUs (Intel Xeon).", "Together these used 50 vCPU-minutes."]}}